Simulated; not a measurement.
{"series": "Selective deposition: Ru(chd)(CO)₃ [tricarbonyl(1,3-cyclohexadiene)ruthenium] on a layer of SiMe₃(NMe₂) [(dimethylamino)trimethylsilane] on each surface", "what_changes": "the surface", "about": "These values are gathered from the members' own records, and the series may have further members that aren't given here. A pair of members is compared in the methods that have both. The methods disagree on it if two put it in opposite orders, each by more than any stated margin, and it's otherwise too close to tell if one is within that margin. Signs are counted likewise. A percentage is null where the mean size is within the margin. Agreement between methods doesn't show that they're right.", "quantities": [{"quantity": "the whole precursor's adsorption energy on the full layer, in eV", "methods_and_checks": ["Plane-wave PAW DFT on slabs in the DFT code. Learned potentials proposed the structures, r²SCAN+rVV10 converged them, and any other method is a single point on those. Energies have no zero-point terms. Each member has the fastest of its searched reactions, by transition-state theory at 250 °C and 10 Pa, so the sort can change along the series. A product can fall back until its by-product leaves, or until a further step uses it up, which is assumed to take a second. An H atom that splits off an arriving molecule on a metal is assumed not to return. The layer is one packing in a small periodic cell, on an ideal slab, and a missing molecule repeats in every cell. A real layer has a range of gaps, and boundaries and dirt, and can spread aside to make room. A co-reactant can also change it, as by hydrolysing a silane's remaining ligands. So these numbers don't say whether a real film grows. No barrier in a layer has been checked against a measurement. Forty cases on layers were searched again, from another seed and with twice the effort. In r²SCAN+rVV10, 76 bound states moved by 0.06 eV on average (5% of the binding), and three were lower by 0.2 to 0.9 eV. 126 reactions' tops moved by 0.15 eV (13% of their mean distance from the gas's level): 12 were lower by 0.2 to 1.3 eV, and 14 higher by 0.2 to 1.0. So the fastest rate at 250 °C moved over a hundredfold on 17 of 75 faces. Both searches share their potentials and their rules for sites, and can miss the same path. These are calculated steps on ideal slabs, and no forecast of whether or where a film grows, even where the methods agree. A rule that we built on such steps called 22 of 50 published cases of selective deposition rightly (44%), where always saying “no selectivity” gets 25."], "members": [{"member": "amorphous SiO₂ with 4.1 OH per nm²", "r²SCAN+rVV10": -0.55, "rev-vdW-DF2": -0.44, "optB88-vdW": -0.75, "HSE06-D3(BJ)": -0.57, "ωB97M-V": -0.64}, {"member": "bare Ru(0001)", "note": "It binds more strongly beyond a barrier to its entry.", "r²SCAN+rVV10": -0.51, "rev-vdW-DF2": -0.37, "optB88-vdW": -0.61}, {"member": "methylated amorphous SiO₂ (a model of SiOCH), with 2.8 Si–CH₃ and 1.4 OH per nm²", "r²SCAN+rVV10": -0.65, "rev-vdW-DF2": -0.58, "optB88-vdW": -0.84, "HSE06-D3(BJ)": -0.7, "ωB97M-V": -0.7}], "agreement": {"margin": 0.1, "all methods": {"on_each_member's_sign": {"agree": 3, "disagree": 0}, "on_each_pair's_order": {"agree": 1, "disagree": 0, "too_close_to_tell": 2}}, "rev-vdW-DF2 against r²SCAN+rVV10": {"on_each_member's_sign": {"agree": 3, "disagree": 0}, "on_each_pair's_order": {"agree": 1, "disagree": 0, "too_close_to_tell": 2}, "mean_difference": 0.107, "mean_absolute_difference_as_percent_of_the_mean_size": 18.7, "mean_absolute_difference_in_changes_between_members_as_percent_of_their_mean_size": null}, "optB88-vdW against r²SCAN+rVV10": {"on_each_member's_sign": {"agree": 3, "disagree": 0}, "on_each_pair's_order": {"agree": 1, "disagree": 0, "too_close_to_tell": 2}, "mean_difference": -0.163, "mean_absolute_difference_as_percent_of_the_mean_size": 28.7, "mean_absolute_difference_in_changes_between_members_as_percent_of_their_mean_size": null}, "HSE06-D3(BJ) against r²SCAN+rVV10": {"on_each_member's_sign": {"agree": 2, "disagree": 0}, "on_each_pair's_order": {"agree": 0, "disagree": 0, "too_close_to_tell": 1}, "mean_difference": -0.035, "mean_absolute_difference_as_percent_of_the_mean_size": 5.8, "mean_absolute_difference_in_changes_between_members_as_percent_of_their_mean_size": null}, "ωB97M-V against r²SCAN+rVV10": {"on_each_member's_sign": {"agree": 2, "disagree": 0}, "on_each_pair's_order": {"agree": 0, "disagree": 0, "too_close_to_tell": 1}, "mean_difference": -0.07, "mean_absolute_difference_as_percent_of_the_mean_size": 11.7, "mean_absolute_difference_in_changes_between_members_as_percent_of_their_mean_size": null}}}, {"quantity": "the energy of the fastest reaction's top on the full layer, from the reactants, in eV", "methods_and_checks": ["Plane-wave PAW DFT on slabs in the DFT code. Learned potentials proposed the structures, r²SCAN+rVV10 converged them, and any other method is a single point on those. Energies have no zero-point terms. Each member has the fastest of its searched reactions, by transition-state theory at 250 °C and 10 Pa, so the sort can change along the series. A product can fall back until its by-product leaves, or until a further step uses it up, which is assumed to take a second. An H atom that splits off an arriving molecule on a metal is assumed not to return. The layer is one packing in a small periodic cell, on an ideal slab, and a missing molecule repeats in every cell. A real layer has a range of gaps, and boundaries and dirt, and can spread aside to make room. A co-reactant can also change it, as by hydrolysing a silane's remaining ligands. So these numbers don't say whether a real film grows. No barrier in a layer has been checked against a measurement. Forty cases on layers were searched again, from another seed and with twice the effort. In r²SCAN+rVV10, 76 bound states moved by 0.06 eV on average (5% of the binding), and three were lower by 0.2 to 0.9 eV. 126 reactions' tops moved by 0.15 eV (13% of their mean distance from the gas's level): 12 were lower by 0.2 to 1.3 eV, and 14 higher by 0.2 to 1.0. So the fastest rate at 250 °C moved over a hundredfold on 17 of 75 faces. Both searches share their potentials and their rules for sites, and can miss the same path. These are calculated steps on ideal slabs, and no forecast of whether or where a film grows, even where the methods agree. A rule that we built on such steps called 22 of 50 published cases of selective deposition rightly (44%), where always saying “no selectivity” gets 25."], "members": [{"member": "amorphous SiO₂ with 4.1 OH per nm²", "note": "Ru(chd)(CO)₃ → Ru(chd)(CO)₂* + CO. Its top is a constrained structure, and no saddle. Its product has no bond to the surface, and may desorb.", "r²SCAN+rVV10": 1.63, "rev-vdW-DF2": 1.8, "optB88-vdW": 1.28, "HSE06-D3(BJ)": 1.67, "ωB97M-V": 1.25}, {"member": "methylated amorphous SiO₂ (a model of SiOCH), with 2.8 Si–CH₃ and 1.4 OH per nm²", "note": "Ru(chd)(CO)₃ → Ru(chd)(CO)₂* + CO. Its product has no bond to the surface, and may desorb.", "r²SCAN+rVV10": 1.06, "rev-vdW-DF2": 1.17, "optB88-vdW": 0.81, "HSE06-D3(BJ)": 1.04, "ωB97M-V": 0.77}], "agreement": {"margin": 0.1, "all methods": {"on_each_member's_sign": {"agree": 2, "disagree": 0}, "on_each_pair's_order": {"agree": 1, "disagree": 0}}, "rev-vdW-DF2 against r²SCAN+rVV10": {"on_each_member's_sign": {"agree": 2, "disagree": 0}, "on_each_pair's_order": {"agree": 1, "disagree": 0}, "mean_difference": 0.14, "mean_absolute_difference_as_percent_of_the_mean_size": 10.4, "mean_absolute_difference_in_changes_between_members_as_percent_of_their_mean_size": 10.5}, "optB88-vdW against r²SCAN+rVV10": {"on_each_member's_sign": {"agree": 2, "disagree": 0}, "on_each_pair's_order": {"agree": 1, "disagree": 0}, "mean_difference": -0.3, "mean_absolute_difference_as_percent_of_the_mean_size": 22.3, "mean_absolute_difference_in_changes_between_members_as_percent_of_their_mean_size": 17.5}, "HSE06-D3(BJ) against r²SCAN+rVV10": {"on_each_member's_sign": {"agree": 2, "disagree": 0}, "on_each_pair's_order": {"agree": 1, "disagree": 0}, "mean_difference": 0.01, "mean_absolute_difference_as_percent_of_the_mean_size": 2.2, "mean_absolute_difference_in_changes_between_members_as_percent_of_their_mean_size": 10.5}, "ωB97M-V against r²SCAN+rVV10": {"on_each_member's_sign": {"agree": 2, "disagree": 0}, "on_each_pair's_order": {"agree": 1, "disagree": 0}, "mean_difference": -0.335, "mean_absolute_difference_as_percent_of_the_mean_size": 24.9, "mean_absolute_difference_in_changes_between_members_as_percent_of_their_mean_size": 15.8}}}, {"quantity": "the whole precursor's adsorption energy on the layer with one molecule missing, in eV", "methods_and_checks": ["Plane-wave PAW DFT on slabs in the DFT code. Learned potentials proposed the structures, r²SCAN+rVV10 converged them, and any other method is a single point on those. Energies have no zero-point terms. Each member has the fastest of its searched reactions, by transition-state theory at 250 °C and 10 Pa, so the sort can change along the series. A product can fall back until its by-product leaves, or until a further step uses it up, which is assumed to take a second. An H atom that splits off an arriving molecule on a metal is assumed not to return. The layer is one packing in a small periodic cell, on an ideal slab, and a missing molecule repeats in every cell. A real layer has a range of gaps, and boundaries and dirt, and can spread aside to make room. A co-reactant can also change it, as by hydrolysing a silane's remaining ligands. So these numbers don't say whether a real film grows. No barrier in a layer has been checked against a measurement. Forty cases on layers were searched again, from another seed and with twice the effort. In r²SCAN+rVV10, 76 bound states moved by 0.06 eV on average (5% of the binding), and three were lower by 0.2 to 0.9 eV. 126 reactions' tops moved by 0.15 eV (13% of their mean distance from the gas's level): 12 were lower by 0.2 to 1.3 eV, and 14 higher by 0.2 to 1.0. So the fastest rate at 250 °C moved over a hundredfold on 17 of 75 faces. Both searches share their potentials and their rules for sites, and can miss the same path. These are calculated steps on ideal slabs, and no forecast of whether or where a film grows, even where the methods agree. A rule that we built on such steps called 22 of 50 published cases of selective deposition rightly (44%), where always saying “no selectivity” gets 25."], "members": [{"member": "amorphous SiO₂ with 4.1 OH per nm²", "r²SCAN+rVV10": -0.69, "rev-vdW-DF2": -0.57, "optB88-vdW": -0.9, "HSE06-D3(BJ)": -0.73, "ωB97M-V": -0.76}, {"member": "bare Ru(0001)", "rev-vdW-DF2": -3.35, "optB88-vdW": -3.37}]}]}